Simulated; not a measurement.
{"formula": "Ti5Si3N", "space_group": "P6_3/mcm", "property": "orbital make-up of the electronic states", "method": {"name": "r²SCAN, with Löwdin's projections of the states", "program": "our DFT code", "known_error": "In our tests on 61 crystals, our DFT code and VASP agreed within 0.05 eV on a centre and 1 point on a share nine times in ten, but another choice of orbitals often changes a share by 10 to 60% of itself, and typically moves a centre by 0.1 eV, or by 0.3 for an early metal's d and 0.7 for a metal's p."}, "notes": ["Our DFT code projects the states on free atoms' orbitals, made orthogonal by Löwdin's method, and our own script averages over energy, so counts and shares are approximate.", "A shell's centre is the mean energy of the middle 80% of its filled states, over all its element's atoms, and its marks are the means around their 10% and 90% points. Its count includes its share of the bonds, so a formally empty shell has one too.", "What a shell has below the lowest energy that is counted, as in the 2s bands of N, O and F, is left out, so its count can be short.", "Energies are from the Fermi level, and states are counted down to −12 eV. A shell may have gaps between its marks, so its centre is a mean and needn't be a level. Weight in a distant band can pull a mark far out, and the centre too.", "Densities of states are of both spins, and are converged to about 5%, except beside narrow peaks and in dips. Those at the Fermi level are averaged over about 0.1 eV, so beside a steep edge they take in its tail.", "The rest of the states lies in shells that aren't named, such as most elements' outer s, or in no orbital, as between the atoms. Most metals' empty p shells aren't projected on, so their neighbours' counts and shares take in part of that weight."], "structure": {"cell": {"a": 7.401, "c": 5.152}, "sites": [["Ti", "4d", "1/3", "2/3", 0], ["Ti", "6g", 0.2291, 0, 0.25], ["Si", "6g", 0.5905, 0, 0.25], ["N", "2b", 0, 0, 0]], "relaxed_in": "r²SCAN", "starting_structure": "a guess, made by putting other elements into another crystal's structure, and relaxing or resizing it with learned potentials"}, "values": {"filled_shells": {"Ti 3d": {"electrons_per_atom": 2.9, "centre_eV": -2.07, "lower_mark_eV": -5.7, "upper_mark_eV": -0.3}, "Si 3p": {"electrons_per_atom": 3.1, "centre_eV": -3.1, "lower_mark_eV": -6.0, "upper_mark_eV": -1.4}, "N 2p": {"electrons_per_atom": 4.1, "centre_eV": -4.86, "lower_mark_eV": -6.3, "upper_mark_eV": -2.7}}, "states_at_the_fermi_level_per_eV_per_atom": 0.43, "mean_states_per_eV_per_atom_in_ranges_from_the_fermi_level": {"−1.5 to 0 eV": 0.64, "−0.3 to 0 eV": 0.57, "0 to 0.3 eV": 0.39, "0 to 1.5 eV": 0.57}, "shares_at_the_fermi_level_percent": {"Ti 3d": 87, "Si 3p": 6, "N 2p": 2, "the rest": 5}, "states_at_the_fermi_level_per_eV_per_atom_of_its_element": {"Ti 3d": 0.68, "Si 3p": 0.077, "N 2p": 0.065}}, "ground_state": {"method": "r²SCAN", "program": "our DFT code", "energy_above_hull_meV_per_atom": 0, "magnetic_order": "none"}, "notes_on_the_results": {"notes": ["Within 1.5 eV of the Fermi level the density of states, per eV and atom and averaged over about 0.1 eV, is highest (0.96) at −1.40 eV. It stays above half of that from −1.58 to −0.08 eV, which reaches beyond those 1.5 eV. Within 1.5 eV of the Fermi level it is lowest (0.37) at +0.15 eV."]}, "run_times": {"this_property": ["Our DFT code, r²SCAN single point with density of states (18 atoms, 252 k-points, 1,300-point k-mesh for the density of states): 17 s on 16 vCPUs (AMD EPYC)."]}}